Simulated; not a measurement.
{"formula": "Ba8Hf3Sb4O24", "space_group": "I4/mmm", "property": "orbital make-up of the electronic states", "method": {"name": "r²SCAN, with Löwdin's projections of the states", "program": "our DFT code", "known_error": "In our tests on 61 crystals, our DFT code and VASP agreed within 0.05 eV on a centre and 1 point on a share nine times in ten, but another choice of orbitals often changes a share by 10 to 60% of itself, and typically moves a centre by 0.1 eV, or by 0.3 for an early metal's d and 0.7 for a metal's p."}, "notes": ["Our DFT code projects the states on free atoms' orbitals, made orthogonal by Löwdin's method, and our own script averages over energy, so counts and shares are approximate.", "A shell's centre is the mean energy of the middle 80% of its filled states, over all its element's atoms, and its marks are the means around their 10% and 90% points. Its count includes its share of the bonds, so a formally empty shell has one too.", "What a shell has below the lowest energy that is counted, as in the 2s bands of N, O and F, is left out, so its count can be short.", "Energies are from the valence-band top, and states are counted down to −12 eV, or −17 for Ba 5p and Sb 5s. A shell may have gaps between its marks, so its centre is a mean and needn't be a level. Weight in a distant band can pull a mark far out, and the centre too.", "The shares of the highest filled and the lowest empty state are means over any states that are degenerate with them. Those within 0.3 eV can differ, since a flatter band nearby can outweigh that state.", "The rest of the states lies in shells that aren't named, such as most elements' outer s, or in no orbital, as between the atoms. At the lowest empty state it is so large that the named shells are a poor description. Most metals' empty p shells aren't projected on, so their neighbours' counts and shares take in part of that weight.", "The empty d shell of Ba is projected on for the shares, and not for the counts.", "The d shell of Ba is wide enough to take in part of the neighbours' states, so its weight in the filled states can be too high.", "These states are calculated without spin–orbit coupling, which would split Ba 5p, Hf 5d and Sb 5p.", "The remaining notes are on the crystal's structure and ground state.", "The gap in r²SCAN is typically 20 to 30% too narrow, by our tests."], "structure": {"cell": {"a": 8.256, "c": 16.635}, "sites": [["Ba", "16m", 0.2336, 0.2336, 0.3816], ["Hf", "2a", 0, 0, 0], ["Hf", "4d", 0, 0.5, 0.25], ["Sb", "4c", 0, 0.5, 0], ["Sb", "4e", 0, 0, 0.2424], ["O", "4e", 0, 0, 0.1247], ["O", "4e", 0, 0, 0.3575], ["O", "8g", 0, 0.5, 0.1243], ["O", "8i", 0.2518, 0, 0], ["O", "8j", 0.2298, 0.5, 0], ["O", "16n", 0, 0.2468, 0.2436]], "relaxed_in": "r²SCAN", "starting_structure": "a guess, made by putting other elements into another crystal's structure, and relaxing or resizing it with learned potentials"}, "values": {"filled_shells": {"Ba 5p": {"electrons_per_atom": 5.9, "centre_eV": -10.32, "lower_mark_eV": -10.7, "upper_mark_eV": -9.2}, "Hf 5d": {"electrons_per_atom": 1.8, "centre_eV": -3.11, "lower_mark_eV": -6.4, "upper_mark_eV": -1.7}, "Sb 5s": {"electrons_per_atom": 0.7, "centre_eV": -7.54, "lower_mark_eV": -8.2, "upper_mark_eV": -6.5}, "Sb 5p": {"electrons_per_atom": 1.1, "centre_eV": -4.35, "lower_mark_eV": -5.5, "upper_mark_eV": -2.6}, "O 2p": {"electrons_per_atom": 5.2, "centre_eV": -1.86, "lower_mark_eV": -4.9, "upper_mark_eV": -0.5}}, "shares_within_0.3_eV_of_the_valence_band_top_percent": {"O 2p": 95, "Ba 5d": 2, "the rest": 2}, "shares_within_0.3_eV_of_the_conduction_band_bottom_percent": {"Sb 5s": 35, "O 2p": 26, "Hf 5d": 14, "Sb 5p": 1, "Ba 5d": 1, "the rest": 24}, "shares_of_the_highest_filled_state_percent": {"O 2p": 97, "Ba 5d": 2, "the rest": 1}, "shares_of_the_lowest_empty_state_percent": {"Sb 5s": 31, "O 2p": 24, "Hf 5d": 3, "Ba 5d": 1, "Sb 5p": 1, "the rest": 40}}, "ground_state": {"method": "r²SCAN", "program": "our DFT code", "energy_above_hull_meV_per_atom": 0, "magnetic_order": "none"}, "notes_on_the_results": {"notes": ["The highest energy at which Ba 5p holds most of the states is −9.95 eV, and the next band begins 1.75 eV above that."]}, "run_times": {"this_property": ["Our DFT code, r²SCAN single point with density of states, 2 runs (39 atoms, 4×4×4 k-mesh, 8×8×8 k-mesh for the density of states): 58 to 79 s each on 16 vCPUs (AMD EPYC).", "Of these, the runs added for the analysis of the shells (methods run: r²SCAN) used 21 vCPU-minutes.", "Of these, the runs added for the analysis of the band edges (methods run: r²SCAN) used 15 vCPU-minutes.", "A calculation may also rest on runs that weren't added for it."]}}